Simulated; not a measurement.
{"material": "Pm-3m PbTiO₃(100) on P-4m2 InGaP₂(001) [zincblende (100)]", "family": "junctions of semiconductors and insulators", "design": {"substrate": "InGaP2", "film": "PbTiO3 Pm-3m", "fit": 1}, "method": "One abrupt interface between two stoichiometric slabs in vacuum, at 0 K, with the film strained to the substrate. Indices are on the axes of each space group's standard setting. Each crystal was relaxed beforehand in r²SCAN+rVV10 in VASP. The learned potential PET-MAD ranked its faces and endings, and with D3 chose the arrangement, and but for magnetic metals and some other magnets set the film's thinning and inner displacements and each slab's far face, which DFT holds as they are. r²SCAN+rVV10 in our DFT code (PAW, 480 eV, dipole correction) relaxed up to 6 Å on each side of the interface, and the same atoms of each slab alone, for up to three pairs of endings. The values are those of the pair with the highest work of separation less the cost of its two cuts, which is the potential's less what the bare slabs gain in DFT. A further search with PET-MAD and D3 then tried InGaP₂(001) with endings that keep alternate atoms of a plane, as on a chessboard. Its best pair of endings was relaxed in the same way, with its next if that was within 0.5 J/m², unless the potential put them over 1.5 J/m² behind the first search's best. They're ranked against single points of the first search's leading pair on that build, whose relaxed bare film they use where they share it. In that ranking the cuts' costs are from the bare slabs' DFT energies. Any lead of under 0.4 J/m² then counts as a tie, as does one against a further pair that rests on the cost of a slab whose two faces are unlike. Band edges are those of the unstrained bulk crystals in HSE06, plus any spin–orbit shift, lined up by the atoms' potentials in each slab's middle, and followed to the interface along any field there. The spin–orbit shifts of PbTiO₃ are HSE06's own, on that build. They're how far the whole zone's edges move, against the mean potential, when the coupling is turned on. The spin–orbit shifts of InGaP₂ are from r²SCAN in VASP.", "check_against_measurements": {"summary": "The valence offsets were compared with published measurements on 103 pairs, whatever face was measured, and the conduction offsets on 40, many of them derived from measured gaps. They were 0.91 and 0.93 eV off (root mean square). Half of the valence offsets were within 0.38 eV, but 19 missed by over 1 eV, and the worst by 3.9 eV. Sorted afterwards, those with a face that is said to be made neutral by a partly filled plane, or with a warning of a field, did no better than predicting no change, and those with a gap of over 6 eV were about 1.2 eV off. The work and the dipole are unchecked. About a fifth of the library was added after this comparison: most of its magnets, ordered alloys and semimetals, every crystal of over 24 atoms, and those with Pr, Nd or a noble gas.", "properties": {"valence offset": {"bar": "missed, with a mean error in a change of 0.92 eV, against a bar of 0.35 and 1.76 for predicting no change", "least_change_taken_as_resolved": "0.95 eV"}, "conduction offset": {"bar": "missed, with a mean error in a change of 0.70 eV, against a bar of 0.35 and 1.42 for predicting no change", "least_change_taken_as_resolved": "0.95 eV"}}}, "warnings": ["Under this face, InGaP₂'s ordered cell has planes with unlike shares of In and Ga, where a random alloy's are alike. So its bare levels and the values belong to this ordering and ending, and needn't be the alloy's.", "InGaP₂ is a small ordered cell, which stands for a crystal whose mixed atoms are usually disordered. Its gap and band edges may differ from a random one's by a few tenths of an eV.", "Nothing tests how far the two crystals would react in time, or whether this interface could be grown. Other faces, endings or oxygen contents can give very different values."], "caution": "Some of these results are doubtful; see the notes after them.", "substrate": {"formula": "InGaP2", "space_group": "P-4m2", "lattice_lengths_A": [3.985, 3.985, 5.709], "face": "(001)", "cells_in_the_ending": 2, "outer_planes_before_relaxing": "Ga, P₂ at 1.3 Å, In₂ at 2.9 Å", "on_the_relaxed_bare_face": "each element's outermost atom lies at a depth of 0.0 Å for Ga, 0.1 Å for P and 1.7 Å for In", "hse06_gap_eV": 1.78, "r2scan_rvv10_gap_without_spin_orbit_coupling_eV": 1.39, "spin_orbit_coupling_included": true, "bare_ionisation_energy_eV": 5.33, "bare_electron_affinity_eV": 3.55}, "film": {"formula": "PbTiO3", "space_group": "Pm-3m", "lattice_lengths_A": [3.93, 3.93, 3.93], "face": "(100)", "cells_in_the_ending": 1, "outer_planes_before_relaxing": "TiO₂, PbO at 2.0 Å", "on_the_relaxed_bare_face": "each element's outermost atom lies at a depth of 0.0 Å for O, 0.1 Å for Ti and 1.8 Å for Pb", "note": "The lattice lengths are the unstrained crystal's, and the bare levels the strained film's.", "hse06_gap_eV": 2.69, "r2scan_rvv10_gap_without_spin_orbit_coupling_eV": 1.91, "spin_orbit_coupling_included": true, "bare_ionisation_energy_eV": 6.27, "bare_electron_affinity_eV": 3.58}, "fit": "2 cells of PbTiO₃(100) on 2 of InGaP₂(001), with [01-1] along [110], in 31.8 Å² and 82 atoms; the film is strained by +1.4% and +1.4% in the plane and −0.9% along its normal", "values": {"valence_offset_eV": -1.48, "conduction_offset_eV": -0.57, "work_of_separation_J_per_m2": 1.3, "shortest_distance_across_A": 1.87, "interface_dipole_eV": -0.54, "alignment": "staggered (type II), with the lower conduction edge in PbTiO₃ and the higher valence edge in InGaP₂"}, "standard_errors": {"work_of_separation_J_per_m2": 0.06, "valence_offset_eV": 0.05, "conduction_offset_eV": 0.05, "interface_dipole_eV": 0.26, "shortest_distance_across_A": 0.12}, "definitions": {"valence_offset_eV": "The film's valence edge less the substrate's.", "conduction_offset_eV": "The film's conduction edge less the substrate's.", "work_of_separation_J_per_m2": "The energy to part the interface into two relaxed slabs, with the film still strained.", "shortest_distance_across_A": "The shortest distance between an atom of the substrate and one of the film.", "interface_dipole_eV": "How far joining raises the film's levels against the substrate's, from where a common vacuum level puts them.", "standard_errors": "Rough allowances for tied endings, a field in a slab, charge in r²SCAN's bands or a semimetal's gap on the k-mesh. They aren't statistical, and leave out the method's own error."}, "search": ["the learned potential PET-MAD, with D3's dispersion, relaxed 32 placings of 4 pairs of endings in its first search and 32 more in its further one, and has a work of separation of 1.33 J/m² for the reported placing", "InGaP₂(001) is made neutral by a partly filled outer plane, and ends, before relaxing and in 2 cells of its face, in Ga, P₂ at 1.3 Å, In₂ at 2.9 Å", "PbTiO₃ ends, before relaxing and in one cell of its face, in TiO₂, PbO at 2.0 Å", "InGaP₂'s indices are on its ordered cell's axes, and its (001) is the (100) face of its parent zincblende"], "other_endings": null, "bonding": "shortest distance across 1.87 Å (O–Ga, the film's atom first); contacts within 1.17 times their covalent radii and 0.7 Å of both atoms' shortest: O–Ga 3.1 per nm² at 1.87 Å, Ti–P 6.3 per nm² at 2.70 Å", "structure": {"cell_A": [[3.985, 3.985, 0.0], [-3.985, 3.985, 0.0], [0.0, 0.0, 53.76]], "symbols": "Ga P P In In P P Ga Ga P P In In P P Ga Ga P P In In P P Ga Ga P P In In P P Ga Pb O Ti O O Pb O Ti O O Pb O Ti O O Pb O Ti O O Pb O Ti O O Pb O Ti O O Pb O Ti O O Pb O Ti O O Pb O Ti O O Pb O Ti O O", "substrate_atoms": 32, "positions_from_the_learned_potential_A": [[-1.99, 5.98, 6.63], [1.99, 4.18, 6.72], [-1.99, 3.79, 6.72], [-0.0, 7.97, 8.35], [-0.0, 3.98, 8.36], [0.0, 5.97, 9.92], [-0.0, 1.99, 9.92], [1.99, 1.99, 11.21], [-1.99, 1.99, 11.21], [1.99, 3.98, 12.52], [-1.99, 3.98, 12.52], [0.0, 0.0, 14.07], [0.0, 3.98, 14.07], [0.0, 5.98, 15.62], [0.0, 1.99, 15.62], [1.99, 1.99, 16.92], [-1.99, 1.99, 16.92], [1.99, 3.98, 18.23], [-1.99, 3.98, 18.23], [0.0, 0.0, 19.78], [0.0, 3.98, 19.78], [0.0, 5.98, 21.32], [0.0, 1.99, 21.32], [1.99, 1.99, 22.63], [-1.99, 1.99, 22.63], [1.99, 3.99, 23.93], [-1.99, 3.98, 23.92], [0.01, 7.94, 25.48], [-0.0, 3.96, 25.48], [-0.18, 5.96, 27.03], [0.18, 1.97, 27.03], [1.99, 5.92, 27.62], [-1.52, 4.17, 47.1], [-0.13, 2.06, 47.13], [0.16, 2.12, 45.28], [-0.1, 4.05, 45.26], [1.96, 6.01, 45.23], [-1.74, 4.14, 43.23], [-0.08, 2.05, 43.27], [0.02, 2.08, 41.33], [0.02, 4.07, 41.33], [-1.98, 2.08, 41.33], [-1.98, 4.07, 39.38], [0.02, 2.08, 39.38], [0.02, 2.08, 37.43], [0.02, 4.07, 37.43], [-1.98, 2.08, 37.43], [-1.98, 4.07, 35.49], [0.02, 2.08, 35.49], [0.09, 2.16, 33.56], [-0.05, 4.02, 33.56], [1.97, 5.99, 33.6], [-1.83, 4.2, 31.56], [-0.15, 2.01, 31.59], [0.16, 2.22, 29.72], [-0.02, 3.99, 29.71], [1.97, 5.98, 29.49], [2.46, 4.17, 47.1], [-0.13, 6.05, 47.13], [0.16, 6.11, 45.28], [3.88, 4.05, 45.26], [1.96, 2.02, 45.23], [2.25, 4.14, 43.23], [-0.08, 6.04, 43.27], [0.02, 6.06, 41.33], [0.02, 0.09, 41.33], [2.01, 2.08, 41.33], [2.01, 4.07, 39.38], [0.02, 6.06, 39.38], [0.02, 6.06, 37.43], [0.02, 0.09, 37.43], [2.01, 2.08, 37.43], [2.01, 4.07, 35.49], [0.02, 6.06, 35.49], [0.09, 6.16, 33.57], [-0.01, 0.04, 33.56], [1.97, 2.04, 33.5], [2.07, 4.31, 31.54], [0.07, 5.96, 31.59], [-0.07, 6.24, 29.72], [-0.01, 0.03, 29.71], [2.0, 2.05, 29.82]], "relaxed_positions_A": [[-1.99, 5.98, 6.63], [1.99, 4.18, 6.72], [-1.99, 3.79, 6.72], [-0.0, 7.97, 8.35], [-0.0, 3.98, 8.36], [0.0, 5.97, 9.92], [-0.0, 1.99, 9.92], [1.99, 1.99, 11.21], [-1.99, 1.99, 11.21], [1.99, 3.98, 12.52], [-1.99, 3.98, 12.52], [0.0, 0.0, 14.07], [0.0, 3.98, 14.07], [0.0, 5.98, 15.62], [0.0, 1.99, 15.62], [1.99, 1.99, 16.92], [-1.99, 1.99, 16.92], [1.99, 3.98, 18.23], [-1.99, 3.98, 18.23], [0.0, 0.0, 19.78], [0.0, 3.98, 19.78], [0.0, 5.98, 21.32], [0.0, 1.99, 21.32], [1.99, 1.99, 22.63], [-1.99, 1.99, 22.63], [1.99, 3.99, 23.94], [-1.99, 3.98, 23.93], [0.01, 7.94, 25.48], [-0.01, 3.95, 25.49], [-0.19, 5.95, 27.05], [0.19, 1.96, 27.05], [1.99, 5.91, 27.64], [-1.52, 4.18, 47.11], [-0.14, 2.07, 47.14], [0.16, 2.13, 45.29], [-0.1, 4.06, 45.27], [1.96, 6.01, 45.25], [-1.74, 4.15, 43.25], [-0.08, 2.06, 43.29], [0.01, 2.08, 41.34], [0.01, 4.08, 41.34], [-1.98, 2.08, 41.34], [-1.98, 4.08, 39.4], [0.01, 2.08, 39.4], [0.01, 2.08, 37.45], [0.01, 4.08, 37.45], [-1.98, 2.08, 37.45], [-1.98, 4.08, 35.5], [0.01, 2.08, 35.5], [0.09, 2.18, 33.57], [-0.04, 4.03, 33.57], [1.97, 6.0, 33.61], [-1.85, 4.22, 31.55], [-0.14, 2.02, 31.6], [0.15, 2.24, 29.73], [-0.0, 4.0, 29.71], [1.97, 6.0, 29.51], [2.46, 4.18, 47.11], [-0.14, 6.05, 47.14], [0.16, 6.11, 45.29], [3.88, 4.06, 45.27], [1.96, 2.03, 45.25], [2.24, 4.15, 43.25], [-0.08, 6.04, 43.29], [0.01, 6.07, 41.34], [0.01, 0.09, 41.34], [2.01, 2.08, 41.34], [2.01, 4.08, 39.4], [0.01, 6.07, 39.4], [0.01, 6.07, 37.45], [0.01, 0.09, 37.45], [2.01, 2.08, 37.45], [2.01, 4.08, 35.5], [0.01, 6.07, 35.5], [0.09, 6.17, 33.58], [-0.02, 0.04, 33.57], [1.97, 2.04, 33.51], [2.07, 4.31, 31.55], [0.07, 5.97, 31.6], [-0.06, 6.24, 29.73], [-0.01, 0.04, 29.71], [2.0, 2.06, 29.84]], "largest_force_eV_per_A": 0.042}, "notes_on_the_results": {"warnings": ["InGaP₂'s bare levels, and so the dipole, are those of its partly filled plane, and may be far from a real surface's. So may the line-up, where the crystals hardly bond.", "Another arrangement ties with the reported one, so its values could have come first.", "The comparison with measurements had no search of the whole zone, and took every spin–orbit shift from r²SCAN, so it doesn't test how the edges of PbTiO₃ are found here."], "why_null": "Values of other_endings that aren't known to be sound are left out."}, "run_times": ["structure search with the learned potential PET-MAD and D3 (82 atoms): 288 s on 16 vCPUs (AMD EPYC).", "r²SCAN+rVV10 potentials and edges of a bulk crystal in our DFT code, 2 runs (4 to 5 atoms): 5 to 7 s each on 16 vCPUs (AMD EPYC).", "HSE06 band edges of a bulk crystal in our DFT code, 2 runs (4 to 5 atoms): 5 to 8 s each on 16 vCPUs (AMD EPYC).", "r²SCAN+rVV10 relaxation of a slab in our DFT code, 7 runs (32 to 82 atoms): 33 to 297 s each on 16 vCPUs (AMD EPYC, Intel Xeon).", "r²SCAN+rVV10 single point of a slab in our DFT code, 7 runs (32 to 82 atoms): 16 to 136 s each on 16 vCPUs (AMD EPYC, Intel Xeon).", "structure search with the learned potential PET-MAD and D3 (82 atoms): 264 s on 16 vCPUs (Intel Xeon).", "r²SCAN+rVV10 single point of a slab in our DFT code, 3 runs (82 atoms): 58 to 158 s each on 16 vCPUs (AMD EPYC, Intel Xeon).", "r²SCAN+rVV10 single point of a slab in our DFT code, 4 runs (32 to 50 atoms): 33 to 77 s each on 8 vCPUs (AMD EPYC, Intel Xeon).", "potentials and band edges of a bulk crystal in our DFT code, in r²SCAN+rVV10, 2 runs (4 to 5 atoms): 3 to 4 s each on 16 vCPUs (AMD EPYC).", "r²SCAN+rVV10 relaxation of a slab in our DFT code, 3 runs (50 to 82 atoms): 35 to 318 s each on 16 vCPUs (AMD EPYC, Intel Xeon).", "r²SCAN+rVV10 relaxation of a slab in our DFT code (32 atoms): 98 s on 8 vCPUs (AMD EPYC).", "energies of bare slabs, with their faces cut and relaxed, in the learned potential PET-MAD with D3, 2 runs (32 to 50 atoms): 26 to 33 s each on 4 vCPUs (AMD EPYC).", "HSE06 band edges of InGaP₂, at listed points and over the zone, in our DFT code (4 atoms): 10 s on 16 vCPUs (Intel Xeon).", "HSE06 band edges of PbTiO₃, at listed points and over the zone, in our DFT code (5 atoms): 7 s on 16 vCPUs (AMD EPYC).", "HSE06 band edges of PbTiO₃ over the zone, without and with spin–orbit coupling, each started from r²SCAN, in our DFT code (5 atoms): 71 s on 16 vCPUs (Intel Xeon)."]}